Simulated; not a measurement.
{"material": "I-42d SiO₂(100) on I-42d CdSnAs₂(110)", "family": "junctions of semiconductors and insulators", "design": {"substrate": "CdSnAs2", "film": "SiO2 I-42d", "fit": 1}, "method": "One abrupt interface between two stoichiometric slabs in vacuum, at 0 K, with the film strained to the substrate. Indices are on the axes of each space group's standard setting. Each crystal was relaxed beforehand in r²SCAN+rVV10 in VASP. The learned potential PET-MAD ranked its faces and endings, and with D3 chose the arrangement, and but for magnetic metals and some other magnets set the film's thinning and inner displacements and each slab's far face, which DFT holds as they are. r²SCAN+rVV10 in our DFT code (PAW, 480 eV, dipole correction) relaxed up to 6 Å on each side of the interface, and the same atoms of each slab alone, for up to three pairs of endings. The values are those of the pair with the highest work of separation less the cost of its two cuts, which is the potential's less what the bare slabs gain in DFT. That pair's bare film is then compared, by its shape, with a table, made once beforehand, of the substrates that this library's calculations relaxed for the same cut of its face. Here the most like of them lies clearly above the lowest in a cell that tiles this one, of those with no more paired anions. So the film is also started from that lowest slab, strained to fit, and relaxed and run in the same way as the search's. It ends 0.71 J/m² lower, so the work of separation, the film's bare levels and the dipole are that film's. The field that carries the film's band edges to the interface in the joined cell is still fitted with the search's own film. Band edges are those of the unstrained bulk crystals in HSE06, plus any spin–orbit shift, lined up by the atoms' potentials in each slab's middle, and followed to the interface along any field there. The spin–orbit shifts of CdSnAs₂ are HSE06's own, on that build. They're how far the whole zone's edges move, against the mean potential, when the coupling is turned on.", "check_against_measurements": {"summary": "The valence offsets were compared with published measurements on 103 pairs, whatever face was measured, and the conduction offsets on 40, many of them derived from measured gaps. They were 0.91 and 0.93 eV off (root mean square). Half of the valence offsets were within 0.38 eV, but 19 missed by over 1 eV, and the worst by 3.9 eV. Sorted afterwards, those with a face that is said to be made neutral by a partly filled plane, or with a warning of a field, did no better than predicting no change, and those with a gap of over 6 eV were about 1.2 eV off. The work and the dipole are unchecked. About a fifth of the library was added after this comparison: most of its magnets, ordered alloys and semimetals, every crystal of over 24 atoms, and those with Pr, Nd or a noble gas.", "properties": {"valence offset": {"bar": "missed, with a mean error in a change of 0.92 eV, against a bar of 0.35 and 1.76 for predicting no change", "least_change_taken_as_resolved": "0.95 eV"}, "conduction offset": {"bar": "missed, with a mean error in a change of 0.70 eV, against a bar of 0.35 and 1.42 for predicting no change", "least_change_taken_as_resolved": "0.95 eV"}}}, "known_limit": "Our DFT code often warns that a k-mesh, which is shifted off Γ, lacks the crystal's symmetry. For 107 bulk crystals with that warning, the HSE06 gaps were within 0.1 eV of VASP's. Its effect on the slabs is untested.", "warnings": ["Nothing tests how far the two crystals would react in time, or whether this interface could be grown. Other faces, endings or oxygen contents can give very different values."], "caution": "Some of these results are doubtful; see the notes after them.", "substrate": {"formula": "CdSnAs2", "space_group": "I-42d", "lattice_lengths_A": [6.121, 6.121, 11.989], "face": "(110)", "cells_in_the_ending": 1, "outer_planes_before_relaxing": "CdSnAs₂, CdSnAs₂ at 2.2 Å", "on_the_relaxed_bare_face": "each element's outermost atom lies at a depth of 0.0 Å for As, 0.9 Å for Cd and 0.9 Å for Sn", "hse06_gap_eV": 0.18, "r2scan_rvv10_gap_without_spin_orbit_coupling_eV": 0.05, "spin_orbit_coupling_included": true, "bare_ionisation_energy_eV": 5.09, "bare_electron_affinity_eV": 4.91}, "film": {"formula": "SiO2", "space_group": "I-42d", "lattice_lengths_A": [4.886, 4.886, 7.298], "face": "(100)", "cells_in_the_ending": 1, "outer_planes_before_relaxing": "O, O at 0.7 Å, Si₂ at 1.2 Å, O at 1.7 Å (the cut goes through a plane of O₂, and leaves it partly filled, with O)", "on_the_relaxed_bare_face": "each element's outermost atom lies at a depth of 0.0 Å for O and 1.2 Å for Si", "note": "The lattice lengths are the unstrained crystal's, and the bare levels the strained film's.", "hse06_gap_eV": 7.83, "r2scan_rvv10_gap_without_spin_orbit_coupling_eV": 6.53, "spin_orbit_coupling_included": false, "bare_ionisation_energy_eV": 9.75, "bare_electron_affinity_eV": 1.92}, "fit": "3 cells of SiO₂(100) on 2 of CdSnAs₂(110), with [011] along [1-10], in 103.8 Å² and 232 atoms; the film is strained by +1.1% and −4.0% in the plane and +1.1% along its normal", "values": {"valence_offset_eV": -3.87, "conduction_offset_eV": 3.78, "work_of_separation_J_per_m2": 0.59, "shortest_distance_across_A": 1.78, "interface_dipole_eV": 0.8, "alignment": "straddling (type I), with the lower conduction edge in CdSnAs₂ and the higher valence edge in CdSnAs₂"}, "standard_errors": {}, "definitions": {"valence_offset_eV": "The film's valence edge less the substrate's.", "conduction_offset_eV": "The film's conduction edge less the substrate's.", "work_of_separation_J_per_m2": "The energy to part the interface into two relaxed slabs, with the film still strained.", "shortest_distance_across_A": "The shortest distance between an atom of the substrate and one of the film.", "interface_dipole_eV": "How far joining raises the film's levels against the substrate's, from where a common vacuum level puts them."}, "search": ["the learned potential PET-MAD, with D3's dispersion, relaxed 32 placings, and has a work of separation of 1.24 J/m² for this one, against its own bare slabs", "CdSnAs₂ ends, before relaxing and in one cell of its face, in CdSnAs₂, CdSnAs₂ at 2.2 Å", "SiO₂ ends, before relaxing and in one cell of its face, in O, O at 0.7 Å, Si₂ at 1.2 Å, O at 1.7 Å (the cut goes through a plane of O₂, and leaves it partly filled, with O)"], "other_endings": [], "bonding": "shortest distance across 1.78 Å (O–As, the film's atom first); contacts within 1.17 times their covalent radii and 0.7 Å of both atoms' shortest: O–As 1.0 per nm² at 1.78 Å, O–Sn 1.9 per nm² at 2.02–2.03 Å, Si–As 1.9 per nm² at 2.39–2.43 Å, Si–Cd 1.0 per nm² at 2.53 Å", "structure": {"cell_A": [[5.067, 7.018, 0.0], [-9.72, 7.018, 0.0], [0.0, 0.0, 57.6]], "symbols": "As Cd Sn As As Cd Sn As As Cd Sn As As Cd Sn As As Cd Sn As As Cd Sn As As Cd Sn As As Cd Sn As As Cd Sn As As Cd Sn As As Cd Sn As As Cd Sn As As Cd Sn As As Cd Sn As As Cd Sn As As Cd Sn As As Cd Sn As As Cd Sn As As Cd Sn As As Cd Sn As As Cd Sn As As Cd Sn As O O Si Si O O O O Si Si O O O O Si Si O O O O Si Si O O O O Si Si O O O O Si Si O O O O Si Si O O O O Si Si O O O O Si Si O O O O Si Si O O O O Si Si O O O O Si Si O O O O Si Si O O O O Si Si O O O O Si Si O O O O Si Si O O O O Si Si O O O O Si Si O O O O Si Si O O O O Si Si O O O O Si Si O O O O Si Si O O O O Si Si O O O O Si Si O O", "substrate_atoms": 88, "positions_from_the_learned_potential_A": [[2.46, 6.3, 7.27], [2.22, 3.85, 8.12], [-2.75, 7.2, 8.13], [-0.15, 2.71, 7.54], [-1.07, 6.18, 9.82], [1.46, 6.98, 9.66], [-1.19, 3.55, 9.79], [-5.97, 9.63, 9.86], [0.03, 2.66, 11.96], [-2.34, 7.03, 12.0], [2.51, 3.5, 11.98], [2.56, 6.13, 11.96], [-5.98, 9.63, 14.12], [-1.16, 3.51, 14.14], [1.37, 7.02, 14.14], [-1.1, 6.16, 14.15], [2.6, 6.16, 16.28], [-7.19, 10.53, 16.3], [-2.33, 7.02, 16.3], [0.04, 2.62, 16.32], [-1.12, 6.13, 18.44], [1.37, 7.02, 18.46], [-1.16, 3.51, 18.46], [-5.96, 9.67, 18.48], [0.06, 2.65, 20.61], [-2.33, 7.02, 20.63], [-7.19, 10.53, 20.63], [2.57, 6.13, 20.65], [-5.98, 9.63, 22.77], [-1.16, 3.51, 22.79], [1.37, 7.02, 22.79], [-1.1, 6.16, 22.81], [2.6, 6.14, 24.99], [-7.11, 10.51, 24.99], [-2.32, 7.02, 24.99], [0.12, 2.61, 24.86], [-1.2, 6.1, 27.18], [1.27, 7.02, 27.14], [-1.21, 3.48, 26.92], [-6.02, 9.69, 27.25], [-0.27, 2.73, 29.13], [4.66, 7.17, 28.71], [2.13, 3.73, 29.09], [2.48, 6.29, 29.81], [-4.93, 6.3, 7.27], [-5.17, 3.85, 8.12], [4.64, 7.2, 8.13], [-2.48, 9.73, 7.54], [-8.47, 6.18, 9.82], [-5.93, 6.98, 9.66], [-3.52, 10.57, 9.79], [1.42, 9.63, 9.86], [-2.3, 9.68, 11.96], [-0.01, 0.01, 12.0], [0.19, 10.52, 11.98], [-4.84, 6.13, 11.96], [1.41, 9.63, 14.12], [-3.49, 10.53, 14.14], [-6.02, 7.02, 14.14], [-8.49, 6.16, 14.15], [-4.8, 6.16, 16.28], [-4.86, 3.51, 16.3], [-9.72, 7.02, 16.3], [-2.29, 9.63, 16.32], [-3.45, 13.14, 18.44], [-6.02, 7.02, 18.46], [-3.49, 10.53, 18.46], [-3.63, 2.65, 18.48], [-2.26, 9.67, 20.61], [-4.65, 14.04, 20.63], [-4.86, 3.51, 20.63], [-4.82, 6.13, 20.65], [1.41, 9.63, 22.77], [-3.49, 10.53, 22.79], [-6.02, 7.02, 22.79], [-8.49, 6.16, 22.81], [-4.82, 6.2, 25.0], [0.09, 10.6, 24.83], [-9.7, 7.02, 24.95], [-2.35, 9.64, 24.99], [-3.37, 13.1, 27.07], [-5.99, 7.07, 27.26], [-3.53, 10.48, 27.17], [1.39, 9.63, 26.88], [-2.06, 9.37, 29.17], [-2.09, 6.61, 29.7], [-4.73, 3.68, 28.98], [-4.84, 6.26, 29.48], [3.39, 6.23, 50.33], [0.29, 8.26, 49.72], [-0.97, 7.18, 49.31], [1.38, 8.8, 48.75], [2.86, 8.33, 48.68], [-4.0, 3.03, 47.84], [-0.32, 6.66, 47.86], [-2.09, 4.78, 47.18], [-3.34, 3.95, 46.63], [-0.87, 5.72, 46.67], [-4.56, 4.86, 46.11], [3.5, 6.58, 45.42], [-2.86, 3.0, 45.43], [0.39, 8.3, 44.69], [4.08, 7.42, 44.16], [1.63, 9.18, 44.16], [2.86, 8.3, 43.59], [-3.96, 3.07, 42.94], [-0.33, 6.51, 42.95], [-2.14, 4.79, 42.22], [-3.39, 3.91, 41.7], [-0.9, 5.67, 41.7], [-4.61, 4.79, 41.12], [3.5, 6.58, 40.48], [-2.86, 3.0, 40.48], [0.39, 8.3, 39.75], [4.08, 7.42, 39.23], [1.63, 9.18, 39.23], [2.86, 8.3, 38.65], [-3.96, 3.07, 38.01], [-0.33, 6.51, 38.01], [-2.14, 4.79, 37.29], [-3.39, 3.91, 36.76], [-0.9, 5.67, 36.76], [-4.61, 4.78, 36.19], [3.52, 6.48, 35.45], [-2.94, 2.94, 35.56], [0.68, 7.84, 34.81], [4.22, 7.26, 34.23], [1.77, 8.94, 34.36], [-1.88, 1.38, 33.83], [1.13, 9.59, 33.05], [-0.6, 6.28, 33.07], [-2.41, 4.54, 32.25], [-3.65, 3.57, 31.84], [-1.14, 5.47, 31.78], [-5.12, 4.27, 31.77], [-3.48, 2.92, 30.38], [-6.47, 6.23, 50.33], [0.15, 1.24, 49.72], [3.96, 7.18, 49.31], [1.24, 1.78, 48.75], [-7.0, 8.33, 48.68], [0.93, 3.03, 47.84], [4.61, 6.66, 47.86], [2.84, 4.78, 47.18], [1.59, 3.95, 46.63], [4.06, 5.72, 46.67], [0.37, 4.86, 46.11], [-6.36, 6.58, 45.42], [2.07, 3.0, 45.43], [0.26, 1.28, 44.69], [-5.78, 7.42, 44.16], [1.5, 2.16, 44.16], [-7.0, 8.3, 43.59], [0.97, 3.07, 42.94], [4.6, 6.51, 42.95], [2.79, 4.79, 42.22], [1.54, 3.91, 41.7], [4.03, 5.67, 41.7], [0.32, 4.79, 41.12], [-6.36, 6.58, 40.48], [2.07, 3.0, 40.48], [0.26, 1.28, 39.75], [-5.78, 7.42, 39.23], [1.5, 2.16, 39.23], [-7.0, 8.3, 38.65], [0.97, 3.07, 38.01], [4.6, 6.51, 38.01], [2.79, 4.79, 37.29], [1.54, 3.91, 36.76], [4.03, 5.67, 36.76], [0.33, 4.79, 36.17], [-6.17, 6.63, 35.47], [2.04, 2.89, 35.63], [0.56, 0.81, 34.8], [-5.64, 7.45, 34.17], [-8.16, 9.02, 34.39], [-6.82, 8.45, 33.72], [0.81, 2.89, 33.28], [4.49, 6.45, 32.84], [2.54, 4.79, 32.65], [1.42, 3.75, 32.06], [3.71, 5.5, 31.78], [0.16, 4.55, 31.42], [-7.54, 9.91, 30.93], [-1.54, 6.23, 50.33], [-4.64, 8.26, 49.72], [-5.9, 7.18, 49.31], [-3.55, 8.8, 48.75], [-2.07, 8.33, 48.68], [-3.86, 10.05, 47.84], [-5.25, 6.66, 47.86], [-1.95, 11.8, 47.18], [-3.21, 10.97, 46.63], [-5.8, 5.72, 46.67], [-4.42, 11.88, 46.11], [-1.43, 6.58, 45.42], [-2.72, 10.02, 45.43], [-4.54, 8.3, 44.69], [-0.85, 7.42, 44.16], [-3.29, 9.18, 44.16], [-2.07, 8.3, 43.59], [-3.82, 10.09, 42.94], [-5.26, 6.51, 42.95], [-2.0, 11.81, 42.22], [-3.25, 10.93, 41.7], [-5.83, 5.67, 41.7], [-4.47, 11.81, 41.12], [-1.43, 6.58, 40.48], [-2.72, 10.02, 40.48], [-4.54, 8.3, 39.75], [-0.85, 7.42, 39.23], [-3.29, 9.18, 39.23], [-2.07, 8.3, 38.65], [-3.82, 10.09, 38.01], [-5.26, 6.51, 38.01], [-2.0, 11.81, 37.29], [-3.25, 10.93, 36.76], [-5.83, 5.67, 36.76], [-4.46, 11.81, 36.18], [-1.46, 6.6, 35.56], [-2.68, 9.99, 35.59], [-4.29, 8.27, 34.47], [-0.77, 7.32, 34.29], [-3.06, 9.28, 34.21], [-1.74, 8.48, 33.73], [-3.41, 10.43, 33.12], [-5.38, 6.58, 32.83], [-2.38, 12.39, 31.56], [-3.35, 11.08, 31.65], [-5.85, 5.68, 31.59], [-4.84, 11.54, 31.2], [-2.86, 9.91, 30.65]], "relaxed_positions_A": [[2.46, 6.3, 7.27], [2.22, 3.85, 8.12], [-2.75, 7.2, 8.13], [-0.15, 2.71, 7.54], [-1.07, 6.18, 9.82], [1.46, 6.98, 9.66], [-1.19, 3.55, 9.79], [-5.97, 9.63, 9.86], [0.03, 2.66, 11.96], [-2.34, 7.03, 12.0], [2.51, 3.5, 11.98], [2.56, 6.13, 11.96], [-5.98, 9.63, 14.12], [-1.16, 3.51, 14.14], [1.37, 7.02, 14.14], [-1.1, 6.16, 14.15], [2.6, 6.16, 16.28], [-7.19, 10.53, 16.3], [-2.33, 7.02, 16.3], [0.04, 2.62, 16.32], [-1.12, 6.13, 18.44], [1.37, 7.02, 18.46], [-1.16, 3.51, 18.46], [-5.96, 9.67, 18.48], [0.06, 2.65, 20.61], [-2.33, 7.02, 20.63], [-7.19, 10.53, 20.63], [2.57, 6.13, 20.65], [-5.98, 9.63, 22.77], [-1.16, 3.51, 22.79], [1.37, 7.02, 22.79], [-1.1, 6.16, 22.81], [2.61, 6.14, 24.97], [-7.1, 10.5, 25.01], [-2.32, 7.03, 24.97], [0.13, 2.6, 24.86], [-1.23, 6.1, 27.17], [1.23, 7.05, 27.07], [-1.21, 3.48, 26.9], [-6.01, 9.7, 27.29], [-0.31, 2.78, 29.16], [4.64, 7.22, 28.74], [2.11, 3.76, 29.1], [2.49, 6.31, 29.87], [-4.93, 6.3, 7.27], [-5.17, 3.85, 8.12], [4.64, 7.2, 8.13], [-2.48, 9.73, 7.54], [-8.47, 6.18, 9.82], [-5.93, 6.98, 9.66], [-3.52, 10.57, 9.79], [1.42, 9.63, 9.86], [-2.3, 9.68, 11.96], [-0.01, 0.01, 12.0], [0.19, 10.52, 11.98], [-4.84, 6.13, 11.96], [1.41, 9.63, 14.12], [-3.49, 10.53, 14.14], [-6.02, 7.02, 14.14], [-8.49, 6.16, 14.15], [-4.8, 6.16, 16.28], [-4.86, 3.51, 16.3], [-9.72, 7.02, 16.3], [-2.29, 9.63, 16.32], [-3.45, 13.14, 18.44], [-6.02, 7.02, 18.46], [-3.49, 10.53, 18.46], [-3.63, 2.65, 18.48], [-2.26, 9.67, 20.61], [-4.65, 14.04, 20.63], [-4.86, 3.51, 20.63], [-4.82, 6.13, 20.65], [1.41, 9.63, 22.77], [-3.49, 10.53, 22.79], [-6.02, 7.02, 22.79], [-8.49, 6.16, 22.81], [-4.83, 6.21, 25.0], [0.06, 10.61, 24.82], [-9.69, 7.01, 24.96], [-2.37, 9.64, 25.0], [-3.39, 13.13, 27.11], [-6.0, 7.08, 27.26], [-3.53, 10.51, 27.18], [1.39, 9.66, 26.87], [-2.03, 9.39, 29.15], [-2.07, 6.64, 29.74], [-4.71, 3.7, 28.99], [-4.83, 6.28, 29.5], [3.39, 6.22, 50.32], [0.29, 8.25, 49.71], [-0.96, 7.17, 49.3], [1.38, 8.79, 48.74], [2.86, 8.32, 48.67], [-3.99, 3.03, 47.83], [-0.31, 6.65, 47.85], [-2.08, 4.77, 47.17], [-3.34, 3.94, 46.62], [-0.87, 5.72, 46.66], [-4.55, 4.85, 46.1], [3.5, 6.58, 45.41], [-2.86, 2.99, 45.42], [0.4, 8.29, 44.68], [4.08, 7.41, 44.16], [1.64, 9.17, 44.16], [2.86, 8.29, 43.58], [-3.96, 3.06, 42.94], [-0.32, 6.5, 42.94], [-2.14, 4.78, 42.21], [-3.38, 3.91, 41.69], [-0.9, 5.66, 41.69], [-4.6, 4.78, 41.11], [3.51, 6.57, 40.47], [-2.86, 2.99, 40.47], [0.4, 8.29, 39.75], [4.08, 7.41, 39.22], [1.64, 9.17, 39.22], [2.86, 8.29, 38.64], [-3.96, 3.06, 38.0], [-0.32, 6.5, 38.0], [-2.14, 4.78, 37.28], [-3.38, 3.91, 36.75], [-0.9, 5.66, 36.75], [-4.61, 4.77, 36.18], [3.53, 6.48, 35.46], [-2.93, 2.93, 35.55], [0.69, 7.83, 34.82], [4.24, 7.25, 34.23], [1.79, 8.93, 34.35], [-1.87, 1.38, 33.83], [1.14, 9.56, 33.04], [-0.6, 6.26, 33.09], [-2.41, 4.53, 32.26], [-3.65, 3.56, 31.84], [-1.13, 5.46, 31.78], [-5.13, 4.25, 31.77], [-3.47, 2.92, 30.37], [-6.47, 6.22, 50.32], [0.15, 1.23, 49.71], [3.96, 7.17, 49.3], [1.24, 1.77, 48.74], [-7.0, 8.32, 48.67], [0.94, 3.03, 47.83], [4.61, 6.65, 47.85], [2.85, 4.77, 47.17], [1.59, 3.94, 46.62], [4.06, 5.72, 46.66], [0.38, 4.85, 46.1], [-6.36, 6.58, 45.41], [2.07, 2.99, 45.42], [0.26, 1.27, 44.68], [-5.78, 7.41, 44.16], [1.5, 2.15, 44.16], [-7.0, 8.29, 43.58], [0.97, 3.06, 42.94], [4.61, 6.5, 42.94], [2.79, 4.78, 42.21], [1.55, 3.91, 41.69], [4.03, 5.66, 41.69], [0.33, 4.78, 41.11], [-6.35, 6.57, 40.47], [2.07, 2.99, 40.47], [0.26, 1.27, 39.75], [-5.78, 7.41, 39.22], [1.5, 2.15, 39.22], [-7.0, 8.29, 38.64], [0.97, 3.06, 38.0], [4.61, 6.5, 38.0], [2.79, 4.78, 37.28], [1.55, 3.91, 36.75], [4.03, 5.66, 36.75], [0.33, 4.78, 36.16], [-6.16, 6.63, 35.47], [2.05, 2.87, 35.63], [0.57, 0.8, 34.81], [-5.63, 7.44, 34.16], [-8.14, 9.0, 34.38], [-6.8, 8.44, 33.72], [0.82, 2.87, 33.28], [4.51, 6.43, 32.85], [2.57, 4.75, 32.67], [1.43, 3.73, 32.07], [3.72, 5.48, 31.79], [0.18, 4.54, 31.45], [-7.54, 9.89, 30.93], [-1.54, 6.22, 50.32], [-4.64, 8.25, 49.71], [-5.89, 7.17, 49.3], [-3.55, 8.79, 48.74], [-2.07, 8.32, 48.67], [-3.85, 10.04, 47.83], [-5.24, 6.65, 47.85], [-1.94, 11.79, 47.17], [-3.2, 10.96, 46.62], [-5.8, 5.72, 46.66], [-4.41, 11.87, 46.1], [-1.43, 6.58, 45.41], [-2.72, 10.01, 45.42], [-4.53, 8.29, 44.68], [-0.85, 7.41, 44.16], [-3.29, 9.17, 44.16], [-2.07, 8.29, 43.58], [-3.82, 10.08, 42.94], [-5.25, 6.5, 42.94], [-2.0, 11.8, 42.21], [-3.24, 10.92, 41.69], [-5.82, 5.66, 41.69], [-4.46, 11.8, 41.11], [-1.42, 6.57, 40.47], [-2.72, 10.01, 40.47], [-4.53, 8.29, 39.75], [-0.85, 7.41, 39.22], [-3.29, 9.17, 39.22], [-2.07, 8.29, 38.64], [-3.82, 10.08, 38.0], [-5.25, 6.5, 38.0], [-2.0, 11.8, 37.28], [-3.24, 10.92, 36.75], [-5.82, 5.66, 36.75], [-4.46, 11.8, 36.17], [-1.46, 6.61, 35.57], [-2.68, 9.97, 35.59], [-4.27, 8.25, 34.46], [-0.76, 7.31, 34.29], [-3.04, 9.27, 34.2], [-1.72, 8.48, 33.73], [-3.4, 10.42, 33.12], [-5.37, 6.54, 32.84], [-2.37, 12.39, 31.56], [-3.34, 11.07, 31.64], [-5.84, 5.67, 31.57], [-4.83, 11.52, 31.2], [-2.84, 9.9, 30.65]], "largest_force_eV_per_A": 0.043}, "notes_on_the_results": {"warnings": ["Alone, the slab of SiO₂ has states deep in its gap, as a face that isn't fully reconstructed does. Its bare levels, the dipole and the work may therefore be far from a real surface's, and so may the line-up where the crystals hardly bond.", "Alone, the slab of SiO₂ has rearranged, moving an atom of O by 2.1 Å. Its bare levels are that slab's, and the work is measured against it.", "The joined cell is the search's own, and wasn't started again from the lower bare film, so it may not be the lowest. A lower one would have a higher work, and could have another line-up and dipole.", "The comparison with measurements had each search's own bare slabs and joined cell, so it doesn't test a work that is found this way.", "The comparison with measurements had no search of the whole zone, and took every spin–orbit shift from r²SCAN, so it doesn't test how the edges of CdSnAs₂ are found here."]}, "run_times": ["structure search with the learned potential PET-MAD and D3 (232 atoms): 700 s on 16 vCPUs (AMD EPYC).", "r²SCAN+rVV10 potentials and edges of a bulk crystal in our DFT code, 2 runs (6 to 8 atoms): 6 to 7 s each on 16 vCPUs (AMD EPYC).", "HSE06 band edges of a bulk crystal in our DFT code, 2 runs (6 to 8 atoms): 8 to 13 s each on 16 vCPUs (AMD EPYC).", "r²SCAN+rVV10 relaxation of a slab in our DFT code, 3 runs (88 to 232 atoms): 168 to 845 s each on 16 vCPUs (Intel Xeon).", "r²SCAN+rVV10 single point of a slab in our DFT code, 3 runs (88 to 232 atoms): 105 to 1,551 s each on 16 vCPUs (Intel Xeon).", "r²SCAN+rVV10 relaxation of the film that starts from the table's slab in our DFT code (144 atoms): 1,237 s on 16 vCPUs (Intel Xeon).", "r²SCAN+rVV10 single point of the film that starts from the table's slab in our DFT code (144 atoms): 82 s on 16 vCPUs (Intel Xeon).", "HSE06 band edges of CdSnAs₂, at listed points and over the zone, in our DFT code (8 atoms): 20 s on 16 vCPUs (Intel Xeon).", "HSE06 band edges of CdSnAs₂ over the zone, without and with spin–orbit coupling, each started from r²SCAN, in our DFT code (8 atoms): 168 s on 16 vCPUs (Intel Xeon).", "HSE06 band edges of SiO₂, at listed points and over the zone, in our DFT code (6 atoms): 9 s on 16 vCPUs (AMD EPYC)."]}